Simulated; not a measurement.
{"property": "energy of a planar fault in a random alloy", "host": "Cu", "host_structure": "fcc", "alloy": "Cu(1−x)Pt(x) at x = 0.083", "fault": "midpoint of the slip by 1/6[1 1 -2] on (1 1 1)", "series": ["The midpoint of the slip by 1/6[1 1 -2] on (1 1 1) in fcc Cu(1−x)Pt(x)", "The midpoint of the slip by 1/6[1 1 -2] on (1 1 1) in fcc Cu with a guest on a twelfth of the sites of Cu"], "definition": "The energy is the excess over the same cell before it slips, for each unit of area. The midpoint lies at or near the top of the slip's barrier. It's the mean over six planes, each slipped in turn, with no atoms changing places, and so with no segregation. The alloy is taken as random, in the host's structure, and needn't be stable so.", "method": "r²SCAN, with plane waves and PAW, in a leaning periodic cell of 72 atoms with no vacuum, and one fault in its 13 Å. The cell is a special quasirandom one of our own making, with as many guests in each plane, annealed so that their pairs, and the changes in those on slipping, are near a random alloy's. Its volume and atoms were relaxed. After each slip the atoms and the cell's height relaxed again, with each atomic plane's centre held sideways. The plane waves faded out smoothly about a cutoff of 570 eV, with Gaussian smearing of 0.2 eV, and energies are taken to zero width. It was relaxed on 3×3×2 k-points, and its energy is on 6×6×4. The DFT code's search for lower electronic states ran on each final structure, on the coarser mesh, and included magnetic ones. PBEsol and RPBE repeated every slip as single points on r²SCAN's structures, at 360 and 360 eV. The structures were scaled by 0.997 for PBEsol and 1.027 for RPBE, which brings the pure host to that functional's own volume. There is no spin–orbit coupling, and no vibration or temperature. r²SCAN took 3 such cells, from different seeds, and the energy is their mean. The other methods took the first alone, and add r²SCAN's change from that to the mean. The details below are the first's.", "known_errors": "The energy of slip hasn't been checked against measurements. Denser k-meshes moved three metallic alloys' energies by about 2 mJ/m² or less, which is up to a third of a small one. Six pure metals in this short cell were within 3 mJ/m² of their own records, which is 16% for Ag. Dilute cells from different seeds can be alike, and then understate the error. ", "fault_energy_mJ_per_m2": {"r2SCAN": 185, "PBEsol": 191, "RPBE": 158}, "agreement": "The methods agree on the sign. They span 33, or 19% of their mean size.", "by_cell_r2SCAN_mJ_per_m2": [186, 184, 184], "by_slip_mJ_per_m2": {"r2SCAN": [181, 183, 162, 201, 205, 183], "PBEsol": [188, 189, 171, 204, 211, 189], "RPBE": [157, 159, 141, 173, 171, 156]}, "standard_deviation_of_single_slips_r2SCAN_mJ_per_m2": 15.5, "at_the_fault_r2SCAN": {"on_the_coarser_mesh_mJ_per_m2": 188, "expansion_along_the_normal_ang": 0.06, "bonds_across_a_plane": {"Cu–Cu": {"count": 22.8, "mean_ang": 2.546}, "Cu–Pt": {"count": 5.2, "mean_ang": 2.664}, "Pt–Pt": {"count": 0.3, "mean_ang": 2.82}}}, "before_the_slip_r2SCAN": {"a_ang": 3.616, "a_over_the_host's": 1.0112, "bonds_in_the_cell": {"Cu–Cu": {"count": 362.0, "mean_ang": 2.55}, "Cu–Pt": {"count": 68.0, "mean_ang": 2.591}, "Pt–Pt": {"count": 2.0, "mean_ang": 2.692}}, "mean_bader_charges_e": {"Cu": 0.06, "Pt": -0.68}, "cell_ang": [[7.67, -4.429, 0.0], [0.0, 8.857, 0.0], [0.0, 0.0, 12.526]], "atoms_ang": ["Cu 1.262 0.743 1.083", "Cu 2.545 2.952 1.048", "Cu 3.808 0.765 1.081", "Cu 5.095 2.986 1.040", "Pt 6.388 0.744 1.046", "Cu 0.018 7.400 1.047", "Cu 1.299 5.149 1.041", "Cu 2.543 -1.506 1.068", "Cu 3.801 5.142 0.991", "Cu 5.077 -1.482 1.002", "Cu 6.399 -3.707 1.012", "Cu 0.007 2.928 1.056", "Cu 2.551 1.481 3.132", "Cu 3.797 3.653 3.131", "Cu 5.088 1.489 3.169", "Cu 6.406 3.649 3.128", "Cu 0.018 5.922 3.167", "Cu 1.285 -0.744 3.128", "Cu 2.512 5.900 3.132", "Cu 3.812 -0.712 3.127", "Pt 5.078 -2.980 3.082", "Cu 6.404 -0.713 3.155", "Cu 0.031 1.459 3.112", "Cu 1.278 3.691 3.132", "Cu 0.006 -0.056 5.179", "Cu 1.332 2.251 5.181", "Cu 2.589 -0.008 5.166", "Cu 3.840 2.214 5.221", "Cu 5.108 0.036 5.231", "Cu 6.390 2.207 5.227", "Cu 0.036 4.475 5.234", "Cu 1.287 6.646 5.220", "Cu 2.563 4.443 5.221", "Cu 3.810 -2.209 5.240", "Cu 5.101 4.382 5.241", "Pt 6.426 -2.196 5.274", "Pt 1.317 0.720 7.252", "Cu 2.597 2.995 7.299", "Cu 3.883 0.738 7.300", "Cu 5.111 2.937 7.306", "Cu 6.398 0.743 7.309", "Cu -0.015 7.335 7.298", "Cu 1.298 5.188 7.308", "Cu 2.585 -1.511 7.299", "Cu 3.836 5.166 7.311", "Cu 5.105 -1.466 7.346", "Cu 6.354 -3.744 7.330", "Cu 0.039 3.024 7.336", "Cu 2.602 1.522 9.386", "Cu 3.849 3.704 9.390", "Cu 5.118 1.483 9.381", "Cu 6.366 3.653 9.397", "Cu -0.003 5.892 9.385", "Cu 1.260 -0.798 9.383", "Cu 2.558 5.899 9.388", "Cu 3.842 -0.742 9.365", "Cu 5.068 -2.947 9.401", "Cu 6.370 -0.698 9.392", "Pt -0.033 1.502 9.450", "Cu 1.308 3.737 9.402", "Cu -0.036 -0.026 11.521", "Cu 1.282 2.256 11.528", "Pt 2.557 -0.005 11.489", "Cu 3.853 2.253 11.479", "Cu 5.126 0.002 11.441", "Cu 6.389 2.229 11.447", "Cu 0.013 4.416 11.454", "Cu 1.262 6.598 11.475", "Cu 2.564 4.424 11.471", "Cu 3.830 -2.248 11.468", "Cu 5.110 4.432 11.471", "Cu 6.358 -2.199 11.522"]}, "run_times": ["r²SCAN relaxation of the perfect crystal, in the DFT code (1 atoms): 12 s on 8 vCPUs (AMD EPYC).", "r²SCAN relaxation and single point of the perfect alloy, in the DFT code, 3 runs (72 atoms): 752 to 843 s each on 16 vCPUs (AMD EPYC).", "r²SCAN relaxation and single point of the alloy, slipped on one plane, in the DFT code, 18 runs (72 atoms): 549 to 737 s each on 16 vCPUs (AMD EPYC).", "PBEsol search for the perfect crystal's volume, in the DFT code (1 atoms): 4 s on 8 vCPUs (AMD EPYC).", "PBEsol single points on r²SCAN's structures, in the DFT code, 7 runs (72 atoms): 186 to 240 s each on 16 vCPUs (AMD EPYC).", "RPBE search for the perfect crystal's volume, in the DFT code (1 atoms): 6 s on 8 vCPUs (AMD EPYC).", "RPBE single points on r²SCAN's structures, in the DFT code, 7 runs (72 atoms): 174 to 239 s each on 16 vCPUs (AMD EPYC)."]}